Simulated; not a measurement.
{"formula": "InMo6Te6", "space_group": "C2/m", "property": "orbital make-up of the electronic states", "method": {"name": "r²SCAN+rVV10, with Löwdin's projections of the states", "program": "our DFT code", "known_error": "In our tests on 61 crystals, our DFT code and VASP agreed within 0.05 eV on a centre and 1 point on a share nine times in ten, but another choice of orbitals often changes a share by 10 to 60% of itself, and typically moves a centre by 0.1 eV, or by 0.3 for an early metal's d and 0.7 for a metal's p."}, "notes": ["Our DFT code projects the states on free atoms' orbitals, made orthogonal by Löwdin's method, and our own script averages over energy, so counts and shares are approximate.", "A shell's centre is the mean energy of the middle 80% of its filled states, over all its element's atoms, and its marks are the means around their 10% and 90% points. Its count includes its share of the bonds, so a formally empty shell has one too.", "Energies are from the Fermi level, and states are counted down to −17 eV. A shell may have gaps between its marks, so its centre is a mean and needn't be a level. Weight in a distant band can pull a mark far out, and the centre too.", "Densities of states are of both spins, and are converged to about 5%, except beside narrow peaks and in dips. Those at the Fermi level are averaged over about 0.1 eV, so beside a steep edge they take in its tail.", "The rest of the states lies in shells that aren't named, such as most elements' outer s, or in no orbital, as between the atoms. Most metals' empty p shells aren't projected on, so their neighbours' counts and shares take in part of that weight.", "These states are calculated without spin–orbit coupling, which would split In 5p and Te 5p."], "values": {"filled_shells": {"In 5s": {"electrons_per_atom": 1.8, "centre_eV": -3.77, "lower_mark_eV": -6.4, "upper_mark_eV": -0.4}, "In 5p": {"electrons_per_atom": 1.3, "centre_eV": null, "lower_mark_eV": null, "upper_mark_eV": -1.2}, "Mo 4d": {"electrons_per_atom": 5.2, "centre_eV": -2.44, "lower_mark_eV": -5.0, "upper_mark_eV": -0.8}, "Te 5s": {"electrons_per_atom": 1.8, "centre_eV": -11.24, "lower_mark_eV": -11.9, "upper_mark_eV": -7.0}, "Te 5p": {"electrons_per_atom": 4.3, "centre_eV": -2.81, "lower_mark_eV": -4.9, "upper_mark_eV": -0.8}}, "states_at_the_fermi_level_per_eV_per_atom": 0.39, "mean_states_per_eV_per_atom_in_ranges_from_the_fermi_level": {"−1.5 to 0 eV": 0.88, "−0.3 to 0 eV": 0.32, "0 to 0.3 eV": 0.17, "0 to 1.5 eV": 0.32}, "shares_at_the_fermi_level_percent": {"Mo 4d": 48, "Te 5p": 37, "In 5s": 10, "Te 5s": 1, "In 5p": 1, "the rest": 4}, "states_at_the_fermi_level_per_eV_per_atom_of_its_element": {"In 5s": 0.49, "In 5p": 0.041, "Mo 4d": 0.4, "Te 5s": 0.011, "Te 5p": 0.31}}, "structure": {"cell": {"a": 17.702, "b": 4.571, "c": 9.209, "beta": 111.66}, "sites": [["In", "2a", 0, 0, 0], ["Mo", "4i", 0.161, 0, 0.3987], ["Mo", "4i", 0.2786, 0, 0.6799], ["Mo", "4i", 0.3133, 0, 0.4244], ["Te", "4i", 0.1157, 0, 0.6589], ["Te", "4i", 0.1936, 0, 0.1191], ["Te", "4i", 0.4442, 0, 0.7165]], "relaxed_in": "r²SCAN+rVV10", "starting_structure": "a guess, made by putting other elements into another crystal's structure, and relaxing or resizing it with learned potentials"}, "ground_state": {"method": "r²SCAN+rVV10", "program": "our DFT code", "energy_above_hull_meV_per_atom": 15, "magnetic_order": "none"}, "notes_on_the_results": {"notes": ["Part of In 5p lies far down, among the s bands, which pull its lower mark down to −11.6 eV, and can pull its centre too, which comes out at −4.66 eV, so neither is given as a value.", "Within 1.5 eV of the Fermi level the density of states, per eV and atom and averaged over about 0.1 eV, is highest (1.24) at −1.40 eV. It stays above half of that from −2.38 to −0.33 eV, which reaches beyond those 1.5 eV. Within 1.5 eV of the Fermi level it is lowest (0.031) at +0.70 eV."]}, "run_times": {"this_property": ["Our DFT code, r²SCAN+rVV10 single point with density of states (13 atoms, 256 k-points, 1,800-point k-mesh for the density of states): 1.8 min on 16 vCPUs (AMD EPYC)."]}}